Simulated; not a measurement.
{"material": "C2/m Nb₆C₅(110) on P4/nmm TmOI(001)", "family": "metals on semiconductors and insulators", "design": {"substrate": "TmOI", "film": "Nb6C5", "fit": 1}, "method": "One abrupt interface between two stoichiometric slabs in vacuum, at 0 K, with the film strained to the substrate. Indices are on the axes of each space group's standard setting. Each crystal was relaxed beforehand in r²SCAN+rVV10 in VASP. The learned potential PET-MAD ranked its faces and endings, and with D3 chose the arrangement, and but for magnetic metals and some other magnets set the film's thinning and inner displacements and each slab's far face, which DFT holds as they are. r²SCAN+rVV10 in our DFT code (PAW, 480 eV, dipole correction) relaxed up to 6 Å on each side of the interface, and the same atoms of each slab alone, for up to three pairs of endings. The values are those of the pair with the highest work of separation less the cost of its two cuts, which is the potential's less what the bare slabs gain in DFT. Band edges are those of the unstrained bulk crystals in HSE06, plus any spin–orbit shift from r²SCAN in VASP, lined up by the atoms' potentials in each slab's middle, and followed to the interface along any field there.", "check_against_measurements": {"summary": "The barriers were compared with published measurements on 249 pairs, whatever face was measured and with a pair's two barriers related by its measured gap, and were 0.45 eV off for electrons and 0.53 for holes (root mean square), with the largest misses on wide gaps. Their differences between two substrates under one metal beat predicting none, though for electrons only narrowly without the gaps of over 5 eV, but those between two metals on one substrate didn't: they were 0.44 eV off against 0.38, though 70% of those measured at 0.2 eV or more had the right sign. The works were compared with those of 62 pairs, mostly from liquid drops on ceramics or glass and then raised by 28% (the median by which the solid metals' calculated surface energies exceed their liquids' measured surface tensions), and were 0.76 J/m² too high on average, most of all on nitrides, SiC and diamond, and their differences were worse than predicting none (1.04 against 0.54 J/m²). The dipole is unchecked. Where two metals' barriers were calculated to differ by 0.65 eV or more, the measured difference was typically a third of that, so a ranking of metals is the calculation's, and may not hold in real contacts. The 25 electron barriers that were calculated at 0.6 eV or less, with 1.5 eV or more for holes, were 0.5 eV too low on average. About a fifth of the library was added after this comparison: most of its magnets, ordered alloys and semimetals, every crystal of over 24 atoms, and those with Pr, Nd or a noble gas. Eleven electron barriers with those metals, seven of them Cr's, were then 0.77 eV off, or 0.43 without Cr on BN, which was 2.2 eV too low. Three more were stopped unfinished.", "properties": {"electron barrier": {"bar": "missed, with an error in a change of substrate of 0.63 eV, against a bar of 0.40 and 1.31 for predicting no change", "least_change_taken_as_resolved": "0.65 eV"}, "hole barrier": {"bar": "missed, with an error in a change of substrate of 0.80 eV, against a bar of 0.40 and 1.71 for predicting no change", "least_change_taken_as_resolved": "0.8 eV"}}, "failed": {"a barrier's change between two metals on one substrate": "an error of 0.44 eV, against a bar of 0.40 and 0.38 for predicting no change", "work of separation": "an error in a change of 1.04 J/m², against a bar of 0.45 and 0.54 for predicting no change"}}, "known_limit": "Against measurements of liquid metals on crystals with a gap, this method's works of separation did worse than predicting no change. They are those of ideal, clean faces, and can be many times the measured ones, above all on diamond, SiC and nitrides. Where our DFT code holds a lanthanide's 4f shell in the core, it uses pslibrary's PAW files with an added f projector. That projector was set by agreement with VASP, so a repeat in VASP isn't wholly independent.", "warnings": ["The 4f electrons of Tm are held in the core, as for a trivalent atom, by pslibrary's PAW files with an added f projector that was set by agreement with VASP.", "Nothing tests how far the two crystals would react in time, or whether this interface could be grown. Other faces, endings or oxygen contents can give very different values."], "substrate": {"formula": "TmOI", "space_group": "P4/nmm", "lattice_lengths_A": [3.853, 3.853, 9.14], "face": "(001)", "cells_in_the_ending": 1, "outer_planes_before_relaxing": "I, Tm at 1.9 Å, O₂ at 3.0 Å", "on_the_relaxed_bare_face": "each element's outermost atom lies at a depth of 0.0 Å for I, 1.9 Å for Tm and 2.9 Å for O", "hse06_gap_eV": 4.01, "r2scan_rvv10_gap_without_spin_orbit_coupling_eV": 3.72, "spin_orbit_coupling_included": true, "bare_ionisation_energy_eV": 6.48, "bare_electron_affinity_eV": 2.47}, "film": {"formula": "Nb6C5", "space_group": "C2/m", "lattice_lengths_A": [5.478, 9.474, 5.469], "face": "(110)", "cells_in_the_ending": 1, "outer_planes_before_relaxing": "Nb, C at 0.4 Å, Nb at 0.8 Å, C at 1.1 Å", "on_the_relaxed_bare_face": "each element's outermost atom lies at a depth of 0.0 Å for Nb and 0.3 Å for C", "note": "The lattice lengths are the unstrained crystal's, and the bare levels the strained film's.", "bare_work_function_eV": 3.41}, "fit": "4 cells of Nb₆C₅(110) on 8 of TmOI(001), with [001] along [110], in 118.7 Å² and 228 atoms; the film is strained by +4.6% and −3.8% in the plane and −0.3% along its normal", "values": {"electron_barrier_eV": 0.55, "hole_barrier_eV": 3.46, "work_of_separation_J_per_m2": 0.62, "shortest_distance_across_A": 2.94, "interface_dipole_eV": 0.38}, "standard_errors": {}, "definitions": {"electron_barrier_eV": "The substrate's conduction edge less the Fermi level.", "hole_barrier_eV": "The Fermi level less the substrate's valence edge.", "work_of_separation_J_per_m2": "The energy to part the interface into two relaxed slabs, with the film still strained.", "shortest_distance_across_A": "The shortest distance between an atom of the substrate and one of the film.", "interface_dipole_eV": "How far joining raises the film's levels against the substrate's, from where a common vacuum level puts them."}, "search": ["the learned potential PET-MAD, with D3's dispersion, relaxed 30 placings of 3 pairs of endings, and has a work of separation of 0.79 J/m² for this one", "TmOI ends, before relaxing and in one cell of its face, in I, Tm at 1.9 Å, O₂ at 3.0 Å", "Nb₆C₅ ends, before relaxing and in one cell of its face, in Nb, C at 0.4 Å, Nb at 0.8 Å, C at 1.1 Å", "the potential has no spin, and was given Y in place of Tm"], "other_endings": ["in the same DFT with Nb₆C₅ ending in Nb, C at 0.3 Å, NbC at 0.9 Å, Nb at 1.4 Å, which ranks 0.35 J/m² behind: electron barrier 0.55 eV, hole barrier 3.46 eV, dipole +0.39 eV and work of separation 0.58 J/m², with a bare work function of 3.41 eV for Nb₆C₅ and Nb–I nearest across (its joined cell's furthest atom, of Nb, moved 0.21 Å)", "in the same DFT with Nb₆C₅ ending in C, Nb at 0.4 Å, Nb at 1.1 Å, C at 1.5 Å, which ranks 0.51 J/m² behind: electron barrier 0.71 eV, hole barrier 3.30 eV, dipole +0.48 eV and work of separation 0.41 J/m², with a bare work function of 3.66 eV for Nb₆C₅ and C–I nearest across (its joined cell's furthest atom, of I, moved 0.28 Å)"], "bonding": "shortest distance across 2.94 Å (Nb–I, the film's atom first); contacts within 1.17 times their covalent radii and 0.7 Å of both atoms' shortest: Nb–I 6.7 per nm² at 2.94–3.47 Å", "structure": {"cell_A": [[3.853, 3.853, 0.0], [-15.411, 15.411, 0.0], [0.0, 0.0, 44.8]], "symbols": "I Tm O O Tm I I Tm O O Tm I I Tm O O Tm I I Tm O O Tm I I Tm O O Tm I I Tm O O Tm I I Tm O O Tm I I Tm O O Tm I I Tm O O Tm I I Tm O O Tm I I Tm O O Tm I I Tm O O Tm I I Tm O O Tm I I Tm O O Tm I I Tm O O Tm I I Tm O O Tm I Nb C Nb C Nb C Nb C Nb C Nb Nb C Nb C Nb C Nb C Nb C Nb Nb C Nb C Nb C Nb C Nb C Nb Nb C Nb C Nb C Nb C Nb C Nb Nb C Nb C Nb C Nb C Nb C Nb Nb C Nb C Nb C Nb C Nb C Nb Nb C Nb C Nb C Nb C Nb C Nb Nb C Nb C Nb C Nb C Nb C Nb Nb C Nb C Nb C Nb C Nb C Nb Nb C Nb C Nb C Nb C Nb C Nb Nb C Nb C Nb C Nb C Nb C Nb Nb C Nb C Nb C Nb C Nb C Nb", "substrate_atoms": 96, "positions_from_the_learned_potential_A": [[-9.63, 11.56, 7.19], [-11.56, 13.48, 9.11], [-7.7, 15.41, 10.23], [-9.63, 13.48, 10.23], [-9.63, 11.56, 11.34], [-11.56, 13.48, 13.23], [-9.63, 11.56, 16.47], [-11.55, 13.47, 18.36], [-7.7, 15.4, 19.52], [-9.62, 13.48, 19.51], [-9.62, 11.56, 20.58], [-11.5, 13.47, 22.53], [-9.63, 15.41, 7.19], [-11.56, 17.33, 9.11], [-11.56, 15.41, 10.23], [-9.63, 17.34, 10.23], [-9.63, 15.41, 11.34], [-11.56, 17.34, 13.23], [-9.63, 15.41, 16.47], [-11.55, 17.34, 18.34], [-11.55, 15.41, 19.48], [-9.63, 17.33, 19.49], [-9.64, 15.41, 20.57], [-11.56, 17.34, 22.59], [-5.78, 7.7, 7.19], [-7.7, 9.63, 9.11], [-3.85, 11.56, 10.23], [-5.78, 9.63, 10.23], [-5.78, 7.71, 11.34], [-7.71, 9.63, 13.23], [-5.78, 7.71, 16.47], [-7.71, 9.64, 18.35], [-3.86, 11.56, 19.5], [-5.78, 9.63, 19.48], [-5.78, 7.71, 20.53], [-7.66, 9.59, 22.52], [-5.78, 11.56, 7.19], [-7.7, 13.48, 9.11], [-7.7, 11.56, 10.23], [-5.78, 13.48, 10.23], [-5.78, 11.56, 11.34], [-7.71, 13.48, 13.23], [-5.78, 11.56, 16.47], [-7.7, 13.48, 18.36], [-7.7, 11.56, 19.5], [-5.78, 13.48, 19.51], [-5.78, 11.55, 20.57], [-7.58, 13.35, 22.73], [-1.93, 3.85, 7.19], [-3.85, 5.78, 9.11], [0.0, 7.7, 10.23], [-1.93, 5.78, 10.23], [-1.93, 3.85, 11.34], [-3.85, 5.78, 13.23], [-1.93, 3.85, 16.47], [-3.86, 5.78, 18.33], [-0.0, 7.7, 19.49], [-1.92, 5.78, 19.5], [-1.92, 3.85, 20.53], [-3.89, 5.77, 22.35], [-1.93, 7.7, 7.19], [-3.85, 9.63, 9.11], [-3.85, 7.7, 10.23], [-1.93, 9.63, 10.23], [-1.93, 7.71, 11.34], [-3.85, 9.63, 13.23], [-1.93, 7.71, 16.47], [-3.87, 9.65, 18.32], [-3.86, 7.71, 19.45], [-1.94, 9.64, 19.45], [-1.95, 7.73, 20.52], [-3.79, 9.57, 22.63], [-13.49, 15.41, 7.19], [0.0, 1.92, 9.11], [-11.56, 19.26, 10.23], [-13.48, 17.34, 10.23], [-13.48, 15.41, 11.34], [0.0, 1.93, 13.23], [-13.48, 15.41, 16.47], [0.01, 1.92, 18.34], [-11.55, 19.26, 19.5], [-13.48, 17.34, 19.5], [-13.47, 15.4, 20.55], [-0.07, 2.0, 22.44], [1.93, 3.85, 7.19], [0.0, 5.78, 9.11], [0.0, 3.85, 10.23], [1.93, 5.78, 10.23], [1.93, 3.85, 11.34], [0.0, 5.78, 13.23], [1.93, 3.85, 16.47], [-0.01, 5.79, 18.33], [0.0, 3.86, 19.47], [1.92, 5.78, 19.46], [1.92, 3.87, 20.54], [-0.02, 5.79, 22.82], [-0.05, 6.73, 37.61], [-1.87, 7.52, 37.32], [-3.81, 8.39, 36.81], [-2.94, 4.43, 36.7], [-4.84, 5.28, 36.11], [-0.1, 5.33, 35.94], [-2.09, 6.21, 35.6], [-4.0, 7.15, 35.14], [0.72, 6.94, 34.74], [-1.17, 8.02, 34.35], [-3.09, 8.86, 33.98], [-4.15, 6.0, 33.23], [0.65, 5.83, 32.86], [-1.26, 6.9, 32.42], [-3.26, 7.69, 32.09], [-2.3, 3.73, 31.63], [-4.28, 4.69, 31.35], [-2.41, 9.5, 31.07], [-1.45, 5.54, 30.61], [-3.45, 6.33, 30.28], [-2.46, 2.58, 29.84], [-0.55, 7.24, 29.48], [-1.61, 4.38, 28.73], [-3.54, 5.22, 28.36], [-5.42, 6.3, 27.94], [-0.7, 6.09, 27.57], [-2.6, 7.05, 27.12], [-4.6, 7.93, 26.74], [-3.7, 4.1, 26.62], [-1.76, 8.79, 25.97], [-0.89, 4.86, 25.9], [-2.77, 5.73, 25.43], [-4.6, 6.48, 25.1], [-12.57, 17.32, 37.61], [1.02, 2.7, 37.32], [-0.92, 3.58, 36.81], [-11.6, 18.88, 36.7], [1.9, 4.32, 36.11], [-12.62, 15.92, 35.94], [0.8, 1.39, 35.6], [-1.11, 2.34, 35.14], [-11.81, 17.53, 34.74], [1.72, 3.2, 34.35], [-0.2, 4.04, 33.98], [2.59, 5.04, 33.23], [-11.88, 16.43, 32.86], [1.63, 2.08, 32.42], [-0.37, 2.88, 32.09], [-10.96, 18.18, 31.63], [2.46, 3.73, 31.35], [0.48, 4.69, 31.07], [-13.97, 16.13, 30.61], [-0.56, 1.52, 30.28], [-11.13, 17.02, 29.85], [2.34, 2.42, 29.49], [-14.14, 14.97, 28.74], [3.2, 4.25, 28.37], [1.33, 5.33, 27.95], [-13.24, 16.68, 27.6], [0.28, 2.21, 27.1], [-1.71, 3.09, 26.73], [3.02, 3.12, 26.63], [1.12, 3.95, 25.99], [-13.43, 15.43, 25.94], [0.1, 0.86, 25.43], [2.11, 5.49, 25.07], [-9.68, 12.51, 37.61], [-11.51, 13.29, 37.32], [-13.44, 14.17, 36.81], [-8.72, 14.06, 36.7], [-10.62, 14.91, 36.11], [-9.73, 11.1, 35.94], [-11.73, 11.99, 35.6], [-9.77, 16.78, 35.14], [-8.92, 12.72, 34.74], [-10.8, 13.8, 34.35], [-12.72, 14.64, 33.98], [-9.93, 15.63, 33.23], [-8.99, 11.61, 32.86], [-10.89, 12.68, 32.42], [-12.89, 13.47, 32.09], [-8.08, 13.36, 31.63], [-10.06, 14.32, 31.35], [-12.04, 15.28, 31.07], [-11.08, 11.32, 30.61], [-9.22, 15.97, 30.28], [-8.24, 12.21, 29.84], [-10.18, 13.01, 29.48], [-7.39, 14.01, 28.72], [-9.32, 14.84, 28.37], [-11.21, 15.92, 27.97], [-10.35, 11.86, 27.57], [-12.25, 12.81, 27.11], [-10.4, 17.53, 26.77], [-9.51, 13.74, 26.62], [-11.42, 14.55, 26.02], [-10.56, 10.62, 25.9], [-8.62, 15.35, 25.4], [-10.46, 16.11, 25.1], [-6.79, 7.69, 37.61], [-4.76, 12.33, 37.32], [-6.7, 13.21, 36.81], [-5.83, 9.25, 36.7], [-7.73, 10.09, 36.11], [-2.99, 10.14, 35.94], [-4.98, 11.02, 35.6], [-6.88, 11.97, 35.14], [-6.03, 7.9, 34.74], [-7.91, 8.98, 34.35], [-5.98, 13.68, 33.98], [-7.04, 10.81, 33.23], [-6.1, 6.8, 32.86], [-4.15, 11.72, 32.42], [-6.14, 12.51, 32.09], [-5.19, 8.54, 31.63], [-7.17, 9.51, 31.35], [-9.15, 10.47, 31.07], [-4.34, 10.36, 30.61], [-6.34, 11.15, 30.28], [-5.35, 7.4, 29.84], [-7.29, 8.2, 29.47], [-4.5, 9.2, 28.71], [-6.43, 10.04, 28.35], [-8.31, 11.12, 27.93], [-3.6, 10.91, 27.55], [-5.5, 11.86, 27.09], [-7.51, 12.74, 26.75], [-6.61, 8.93, 26.6], [-8.53, 9.75, 25.99], [-3.8, 9.67, 25.86], [-5.71, 10.55, 25.37], [-7.54, 11.3, 25.06]], "relaxed_positions_A": [[-9.63, 11.56, 7.19], [-11.56, 13.48, 9.11], [-7.7, 15.41, 10.23], [-9.63, 13.48, 10.23], [-9.63, 11.56, 11.34], [-11.56, 13.48, 13.23], [-9.63, 11.56, 16.47], [-11.54, 13.46, 18.4], [-7.7, 15.39, 19.47], [-9.62, 13.47, 19.46], [-9.62, 11.55, 20.53], [-11.52, 13.48, 22.38], [-9.63, 15.41, 7.19], [-11.56, 17.33, 9.11], [-11.56, 15.41, 10.23], [-9.63, 17.34, 10.23], [-9.63, 15.41, 11.34], [-11.56, 17.34, 13.23], [-9.63, 15.41, 16.47], [-11.55, 17.33, 18.38], [-11.55, 15.41, 19.42], [-9.63, 17.33, 19.43], [-9.64, 15.4, 20.51], [-11.55, 17.35, 22.43], [-5.78, 7.7, 7.19], [-7.7, 9.63, 9.11], [-3.85, 11.56, 10.23], [-5.78, 9.63, 10.23], [-5.78, 7.71, 11.34], [-7.71, 9.63, 13.23], [-5.78, 7.71, 16.47], [-7.71, 9.63, 18.39], [-3.86, 11.56, 19.44], [-5.78, 9.63, 19.44], [-5.77, 7.7, 20.47], [-7.68, 9.56, 22.38], [-5.78, 11.56, 7.19], [-7.7, 13.48, 9.11], [-7.7, 11.56, 10.23], [-5.78, 13.48, 10.23], [-5.78, 11.56, 11.34], [-7.71, 13.48, 13.23], [-5.78, 11.56, 16.47], [-7.7, 13.48, 18.39], [-7.71, 11.55, 19.45], [-5.78, 13.48, 19.46], [-5.79, 11.55, 20.52], [-7.63, 13.38, 22.49], [-1.93, 3.85, 7.19], [-3.85, 5.78, 9.11], [0.0, 7.7, 10.23], [-1.93, 5.78, 10.23], [-1.93, 3.85, 11.34], [-3.85, 5.78, 13.23], [-1.93, 3.85, 16.47], [-3.85, 5.78, 18.35], [0.01, 7.71, 19.43], [-1.92, 5.78, 19.44], [-1.91, 3.85, 20.47], [-3.88, 5.77, 22.23], [-1.93, 7.7, 7.19], [-3.85, 9.63, 9.11], [-3.85, 7.7, 10.23], [-1.93, 9.63, 10.23], [-1.93, 7.71, 11.34], [-3.85, 9.63, 13.23], [-1.93, 7.71, 16.47], [-3.87, 9.65, 18.35], [-3.85, 7.71, 19.39], [-1.93, 9.64, 19.38], [-1.94, 7.73, 20.45], [-3.81, 9.59, 22.42], [-13.49, 15.41, 7.19], [0.0, 1.92, 9.11], [-11.56, 19.26, 10.23], [-13.48, 17.34, 10.23], [-13.48, 15.41, 11.34], [0.0, 1.93, 13.23], [-13.48, 15.41, 16.47], [0.02, 1.92, 18.39], [-11.55, 19.26, 19.45], [-13.47, 17.34, 19.47], [-13.46, 15.39, 20.49], [-0.03, 2.0, 22.33], [1.93, 3.85, 7.19], [0.0, 5.78, 9.11], [0.0, 3.85, 10.23], [1.93, 5.78, 10.23], [1.93, 3.85, 11.34], [0.0, 5.78, 13.23], [1.93, 3.85, 16.47], [0.0, 5.79, 18.36], [0.01, 3.87, 19.42], [1.93, 5.78, 19.42], [1.92, 3.88, 20.49], [-0.03, 5.81, 22.53], [-0.04, 6.72, 37.47], [-1.87, 7.51, 37.19], [-3.81, 8.39, 36.67], [-2.94, 4.43, 36.57], [-4.84, 5.27, 35.98], [-0.1, 5.32, 35.81], [-2.09, 6.2, 35.47], [-3.99, 7.15, 35.01], [0.72, 6.93, 34.61], [-1.17, 8.01, 34.22], [-3.09, 8.85, 33.84], [-4.15, 5.99, 33.1], [0.65, 5.83, 32.73], [-1.26, 6.89, 32.29], [-3.25, 7.69, 31.96], [-2.3, 3.72, 31.5], [-4.28, 4.69, 31.22], [-2.41, 9.5, 30.94], [-1.45, 5.53, 30.48], [-3.45, 6.33, 30.15], [-2.46, 2.57, 29.72], [-0.54, 7.24, 29.33], [-1.61, 4.38, 28.59], [-3.54, 5.21, 28.22], [-5.43, 6.31, 27.82], [-0.7, 6.07, 27.43], [-2.61, 7.03, 26.97], [-4.6, 7.92, 26.63], [-3.72, 4.08, 26.44], [-1.76, 8.81, 25.85], [-0.88, 4.85, 25.75], [-2.82, 5.73, 25.28], [-4.65, 6.52, 24.97], [-12.57, 17.32, 37.47], [1.02, 2.69, 37.19], [-0.92, 3.57, 36.67], [-11.6, 18.88, 36.57], [1.9, 4.31, 35.98], [-12.62, 15.92, 35.81], [0.8, 1.39, 35.47], [-1.11, 2.33, 35.01], [-11.81, 17.53, 34.61], [1.72, 3.2, 34.22], [-0.2, 4.04, 33.84], [2.59, 5.03, 33.1], [-11.88, 16.42, 32.73], [1.63, 2.08, 32.29], [-0.37, 2.87, 31.96], [-10.96, 18.17, 31.5], [2.46, 3.72, 31.22], [0.48, 4.68, 30.94], [-13.97, 16.13, 30.48], [-0.56, 1.51, 30.15], [-11.14, 17.01, 29.73], [2.34, 2.42, 29.33], [-14.14, 14.97, 28.6], [3.2, 4.25, 28.22], [1.32, 5.35, 27.81], [-13.24, 16.67, 27.46], [0.27, 2.21, 26.95], [-1.71, 3.09, 26.6], [3.0, 3.12, 26.45], [1.12, 3.98, 25.84], [-13.42, 15.44, 25.8], [0.06, 0.88, 25.29], [2.09, 5.53, 24.91], [-9.68, 12.5, 37.47], [-11.5, 13.29, 37.19], [-13.44, 14.17, 36.67], [-8.71, 14.06, 36.57], [-10.62, 14.91, 35.98], [-9.73, 11.1, 35.81], [-11.73, 11.98, 35.47], [-9.77, 16.78, 35.01], [-8.92, 12.71, 34.61], [-10.8, 13.79, 34.22], [-12.72, 14.63, 33.84], [-9.93, 15.63, 33.1], [-8.99, 11.61, 32.73], [-10.89, 12.67, 32.29], [-12.89, 13.47, 31.96], [-8.07, 13.35, 31.5], [-10.06, 14.32, 31.22], [-12.04, 15.28, 30.94], [-11.08, 11.31, 30.48], [-9.22, 15.96, 30.15], [-8.25, 12.2, 29.72], [-10.17, 13.01, 29.32], [-7.4, 14.01, 28.58], [-9.32, 14.84, 28.21], [-11.22, 15.93, 27.83], [-10.34, 11.85, 27.44], [-12.26, 12.8, 26.95], [-10.4, 17.53, 26.63], [-9.52, 13.71, 26.44], [-11.42, 14.58, 25.89], [-10.54, 10.64, 25.76], [-8.64, 15.36, 25.25], [-10.49, 16.13, 24.95], [-6.79, 7.69, 37.47], [-4.76, 12.33, 37.19], [-6.7, 13.2, 36.67], [-5.83, 9.24, 36.57], [-7.73, 10.09, 35.98], [-2.99, 10.14, 35.81], [-4.98, 11.02, 35.47], [-6.88, 11.96, 35.01], [-6.03, 7.9, 34.61], [-7.91, 8.98, 34.22], [-5.98, 13.67, 33.84], [-7.04, 10.81, 33.1], [-6.1, 6.79, 32.73], [-4.15, 11.71, 32.29], [-6.14, 12.5, 31.96], [-5.19, 8.54, 31.5], [-7.17, 9.5, 31.22], [-9.15, 10.46, 30.94], [-4.34, 10.35, 30.48], [-6.34, 11.15, 30.15], [-5.36, 7.39, 29.72], [-7.28, 8.2, 29.32], [-4.51, 9.2, 28.57], [-6.43, 10.04, 28.2], [-8.31, 11.13, 27.79], [-3.6, 10.9, 27.42], [-5.51, 11.84, 26.93], [-7.5, 12.75, 26.61], [-6.62, 8.91, 26.42], [-8.52, 9.78, 25.88], [-3.78, 9.66, 25.73], [-5.73, 10.56, 25.23], [-7.58, 11.33, 24.91]], "largest_force_eV_per_A": 0.026}, "notes_on_the_results": {"warnings": ["In the slab of TmOI, the elements' potentials have shifted from the bulk's by amounts that differ by 0.31 eV, and their mean places its edges."]}, "run_times": ["structure search with the learned potential PET-MAD and D3 (228 atoms): 347 s on 16 vCPUs (AMD EPYC).", "r²SCAN+rVV10 potentials and edges of a bulk crystal in our DFT code (6 atoms): 6 s on 16 vCPUs (AMD EPYC).", "HSE06 band edges of a bulk crystal in our DFT code (6 atoms): 29 s on 16 vCPUs (AMD EPYC).", "r²SCAN+rVV10 relaxation of a slab in our DFT code, 2 runs (228 atoms): 997 to 1,576 s each on 60 vCPUs (AMD EPYC, Intel Xeon).", "r²SCAN+rVV10 single point of a slab in our DFT code, 3 runs (228 atoms): 333 to 577 s each on 60 vCPUs (Intel Xeon).", "r²SCAN+rVV10 relaxation of a slab in our DFT code, 5 runs (96 to 228 atoms): 313 to 2,354 s each on 16 vCPUs (Intel Xeon).", "r²SCAN+rVV10 single point of a slab in our DFT code, 4 runs (96 to 132 atoms): 151 to 243 s each on 16 vCPUs (Intel Xeon).", "r²SCAN+rVV10 relaxation of a slab in our DFT code, with no result as it stopped with an error, 4 runs: 751 to 1,059 s each on 16 vCPUs (AMD EPYC, Intel Xeon)."]}